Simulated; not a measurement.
{"formula": "Ti5Ge4", "space_group": "P4_12_12", "property": "plasma frequency and Fermi velocity", "method": {"name": "r²SCAN", "program": "The DFT code and BoltzTraP2 26.3.1", "known_error": "In our tests on 28 metals, its plasma frequencies missed the measured ones by 13% in the median and were mostly too high, most of all in the magnets Fe and FeSn, at 1.7 and 2.6 times the measured."}, "notes": ["BoltzTraP2 interpolated the bands from 256 irreducible k-points. The sums over the Fermi surface are at 300 K, without spin–orbit coupling. The plasma frequency is Drude's, unscreened. All electrons are taken to have one mean free path λ, which isn't calculated. Correlations that make electrons heavier are left out."], "values": {"plasma_frequency_eV": 1.92, "rms_fermi_velocity_1e5_m_per_s": 1.84, "resistivity_times_mean_free_path_1e-16_ohm_m2": 26.8, "lowest_plasma_frequency_eV": 1.37, "highest_plasma_frequency_eV": 2.15, "resistivity_times_mean_free_path_along_best_axis_1e-16_ohm_m2": 22.3, "resistivity_times_mean_free_path_along_worst_axis_1e-16_ohm_m2": 45.4}, "structure": {"cell": {"a": 6.822, "c": 12.369}, "sites": [["Ti", "4a", 0.1683, 0.1683, 0], ["Ti", "8b", 0.005, 0.342, 0.2219], ["Ti", "8b", 0.0039, 0.8434, 0.1215], ["Ge", "8b", 0.0354, 0.3017, 0.8168], ["Ge", "8b", 0.1384, 0.8, 0.9183]], "relaxed_in": "r²SCAN", "starting_structure": "a guess, made by putting other elements into another crystal's structure, and relaxing or resizing it with learned potentials"}, "ground_state": {"method": "r²SCAN", "program": "dft", "energy_above_hull_meV_per_atom": 0, "magnetic_order": "none"}, "notes_on_the_results": {"notes": ["The plasma frequency is 2.15 eV in the ab plane and 1.37 along c, with a root mean square of 1.92. On their own k-mesh, these sums have 0.67 states per eV and atom at the Fermi level.", "The resistivity times λ is 22.3 × 10⁻¹⁶ Ω m² in the ab plane and 45.4 along c, with a harmonic mean of 26.8."]}, "run_times": {"this_property": ["r²SCAN single point with band energies, 7 runs (36 atoms, 72 k-points): from 27 s (bands at 24 k-points) to 8.0 min (bands at 320 k-points) on 16 vCPUs, summing to 19 min.", "BoltzTraP2, band interpolation and Boltzmann transport, 4 runs (36 atoms, 17 bands): from 2 s (24 irreducible k-points) to 3 s (256 irreducible k-points) on 4 vCPUs (AMD EPYC), summing to 10 s.", "Together these used 5.1 vCPU-hours."]}}